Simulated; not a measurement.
{"material": "Fm-3m PbF₂(111) on Pnma BaBr₂(001)", "family": "junctions of semiconductors and insulators", "design": {"substrate": "BaBr2", "film": "PbF2", "fit": 1}, "method": "One abrupt interface between two stoichiometric slabs in vacuum, at 0 K, with the film strained to the substrate. Indices are on the axes of each space group's standard setting. Each crystal was relaxed beforehand in r²SCAN+rVV10 in VASP. The learned potential PET-MAD ranked its faces and endings, and with D3 chose the arrangement, and but for magnetic metals and some other magnets set the film's thinning and inner displacements and each slab's far face, which DFT holds as they are. r²SCAN+rVV10 in our DFT code (PAW, 480 eV, dipole correction) relaxed up to 6 Å on each side of the interface, and the same atoms of each slab alone, for up to three pairs of endings. The values are those of the pair with the highest work of separation less the cost of its two cuts, which is the potential's less what the bare slabs gain in DFT. Band edges are those of the unstrained bulk crystals in HSE06, plus any spin–orbit shift, lined up by the atoms' potentials in each slab's middle, and followed to the interface along any field there. The spin–orbit shifts of PbF₂ are HSE06's own, on that build. They're how far the whole zone's edges move, against the mean potential, when the coupling is turned on. The spin–orbit shifts of BaBr₂ are from r²SCAN in VASP.", "check_against_measurements": {"summary": "The valence offsets were compared with published measurements on 103 pairs, whatever face was measured, and the conduction offsets on 40, many of them derived from measured gaps. They were 0.91 and 0.93 eV off (root mean square). Half of the valence offsets were within 0.38 eV, but 19 missed by over 1 eV, and the worst by 3.9 eV. Sorted afterwards, those with a face that is said to be made neutral by a partly filled plane, or with a warning of a field, did no better than predicting no change, and those with a gap of over 6 eV were about 1.2 eV off. The work and the dipole are unchecked. About a fifth of the library was added after this comparison: most of its magnets, ordered alloys and semimetals, every crystal of over 24 atoms, and those with Pr, Nd or a noble gas.", "properties": {"valence offset": {"bar": "missed, with a mean error in a change of 0.92 eV, against a bar of 0.35 and 1.76 for predicting no change", "least_change_taken_as_resolved": "0.95 eV"}, "conduction offset": {"bar": "missed, with a mean error in a change of 0.70 eV, against a bar of 0.35 and 1.42 for predicting no change", "least_change_taken_as_resolved": "0.95 eV"}}}, "known_limit": "Our DFT code often warns that a k-mesh, which is shifted off Γ, lacks the crystal's symmetry. For 107 bulk crystals with that warning, the HSE06 gaps were within 0.1 eV of VASP's. Its effect on the slabs is untested.", "warnings": ["Nothing tests how far the two crystals would react in time, or whether this interface could be grown. Other faces, endings or oxygen contents can give very different values."], "caution": "Some of these results are doubtful; see the notes after them.", "substrate": {"formula": "BaBr2", "space_group": "Pnma", "lattice_lengths_A": [8.241, 4.939, 9.924], "face": "(001)", "cells_in_the_ending": 1, "outer_planes_before_relaxing": "Br, Ba at 0.5 Å, Br at 1.0 Å, Br at 2.4 Å", "on_the_relaxed_bare_face": "each element's outermost atom lies at a depth of 0.0 Å for Br and 0.8 Å for Ba", "hse06_gap_eV": 5.19, "r2scan_rvv10_gap_without_spin_orbit_coupling_eV": 4.68, "spin_orbit_coupling_included": true, "bare_ionisation_energy_eV": 6.65, "bare_electron_affinity_eV": 1.46}, "film": {"formula": "PbF2", "space_group": "Fm-3m", "lattice_lengths_A": [5.894, 5.894, 5.894], "face": "(111)", "cells_in_the_ending": 1, "outer_planes_before_relaxing": "F, Pb at 0.9 Å, F at 1.7 Å", "on_the_relaxed_bare_face": "each element's outermost atom lies at a depth of 0.0 Å for F and 0.6 Å for Pb", "note": "The lattice lengths are the unstrained crystal's, and the bare levels the strained film's.", "hse06_gap_eV": 5.32, "r2scan_rvv10_gap_without_spin_orbit_coupling_eV": 4.88, "spin_orbit_coupling_included": true, "bare_ionisation_energy_eV": 7.45, "bare_electron_affinity_eV": 2.13}, "fit": "8 cells of PbF₂(111) on 3 of BaBr₂(001), with [10-1] along [100], in 122.1 Å² and 216 atoms; the film is strained by +2.6% and −1.1% in the plane and −0.7% along its normal", "values": {"valence_offset_eV": -0.8, "conduction_offset_eV": -0.67, "work_of_separation_J_per_m2": 0.56, "shortest_distance_across_A": 2.5, "interface_dipole_eV": -0.0, "alignment": "staggered (type II), with the lower conduction edge in PbF₂ and the higher valence edge in BaBr₂"}, "standard_errors": {}, "definitions": {"valence_offset_eV": "The film's valence edge less the substrate's.", "conduction_offset_eV": "The film's conduction edge less the substrate's.", "work_of_separation_J_per_m2": "The energy to part the interface into two relaxed slabs, with the film still strained.", "shortest_distance_across_A": "The shortest distance between an atom of the substrate and one of the film.", "interface_dipole_eV": "How far joining raises the film's levels against the substrate's, from where a common vacuum level puts them."}, "search": ["the learned potential PET-MAD, with D3's dispersion, relaxed 32 placings, and has a work of separation of 0.53 J/m² for this one", "BaBr₂ ends, before relaxing and in one cell of its face, in Br, Ba at 0.5 Å, Br at 1.0 Å, Br at 2.4 Å", "PbF₂ ends, before relaxing and in one cell of its face, in F, Pb at 0.9 Å, F at 1.7 Å"], "other_endings": [], "bonding": "shortest distance across 2.50 Å (F–Ba, the film's atom first); contacts within 1.17 times their covalent radii and 0.7 Å of both atoms' shortest: F–Ba 3.3 per nm² at 2.50–2.58 Å, Pb–Br 0.8 per nm² at 3.11 Å", "structure": {"cell_A": [[0.0, 8.241, 0.0], [-14.818, 0.0, 0.0], [0.0, 0.0, 51.84]], "symbols": "Br Ba Br Br Ba Br Br Ba Br Br Ba Br Br Ba Br Br Ba Br Br Ba Br Br Ba Br Br Ba Br Br Ba Br Br Ba Br Br Ba Br Br Ba Br Br Ba Br Br Ba Br Br Ba Br Br Ba Br Br Ba Br Br Ba Br Br Ba Br Br Ba Br Br Ba Br Br Ba Br Br Ba Br F Pb F F Pb F F Pb F F Pb F F Pb F F Pb F F Pb F F Pb F F Pb F F Pb F F Pb F F Pb F F Pb F F Pb F F Pb F F Pb F F Pb F F Pb F F Pb F F Pb F F Pb F F Pb F F Pb F F Pb F F Pb F F Pb F F Pb F F Pb F F Pb F F Pb F F Pb F F Pb F F Pb F F Pb F F Pb F F Pb F F Pb F F Pb F F Pb F F Pb F F Pb F F Pb F F Pb F F Pb F F Pb F F Pb F F Pb F F Pb F", "substrate_atoms": 72, "positions_from_the_learned_potential_A": [[-6.18, 8.11, 6.7], [-8.65, 6.22, 7.45], [-8.65, 2.95, 7.47], [-6.18, 5.21, 9.16], [-6.19, 2.0, 9.43], [-8.65, 8.0, 10.13], [-8.64, 3.89, 11.68], [-6.17, 6.17, 12.19], [-6.17, 1.19, 12.68], [-8.64, 7.06, 14.06], [-8.64, 2.07, 14.55], [-6.17, 4.35, 15.06], [-6.17, 0.23, 16.64], [-8.64, 6.19, 17.16], [-8.64, 2.94, 17.64], [-6.17, 5.31, 19.02], [-6.17, 2.05, 19.51], [-8.64, 8.01, 20.03], [-8.67, 3.82, 21.55], [-6.18, 6.13, 22.22], [-6.11, 1.07, 22.57], [-8.63, 6.83, 24.18], [-8.73, 1.84, 24.31], [-6.33, 4.09, 24.86], [-1.24, 8.11, 6.7], [-3.71, 6.22, 7.45], [-3.71, 2.95, 7.47], [-1.24, 5.21, 9.16], [-1.25, 2.0, 9.43], [-3.71, 8.0, 10.13], [-3.7, 3.89, 11.68], [-1.23, 6.17, 12.19], [-1.23, 1.19, 12.68], [-3.7, 7.06, 14.06], [-3.7, 2.07, 14.55], [-1.23, 4.35, 15.06], [-1.23, 0.23, 16.64], [-3.7, 6.19, 17.16], [-3.7, 2.94, 17.64], [-1.23, 5.31, 19.02], [-1.23, 2.05, 19.51], [-3.7, 8.01, 20.03], [-3.69, 3.99, 21.58], [-1.21, 6.21, 22.19], [-1.32, 1.11, 22.58], [-3.73, 7.15, 24.57], [-3.71, 2.27, 24.35], [-1.13, 4.24, 24.78], [-11.12, 8.11, 6.7], [-13.59, 6.22, 7.45], [-13.59, 2.95, 7.47], [-11.12, 5.21, 9.16], [-11.13, 2.0, 9.43], [-13.59, 8.0, 10.13], [-13.58, 3.89, 11.68], [-11.11, 6.17, 12.19], [-11.11, 1.19, 12.68], [-13.58, 7.06, 14.06], [-13.58, 2.07, 14.55], [-11.11, 4.35, 15.06], [-11.11, 0.23, 16.64], [-13.58, 6.19, 17.16], [-13.58, 2.94, 17.64], [-11.11, 5.31, 19.02], [-11.11, 2.05, 19.51], [-13.58, 8.01, 20.03], [-13.6, 3.89, 21.52], [-11.13, 6.03, 22.27], [-11.16, 0.99, 22.49], [-13.56, 7.0, 24.34], [-13.59, 2.02, 24.24], [-11.13, 4.0, 25.07], [-1.23, 7.37, 45.14], [-14.81, 1.19, 44.52], [-13.56, 7.37, 43.61], [-0.02, 1.19, 42.08], [-13.59, 7.37, 41.16], [-1.22, 7.37, 40.3], [-13.6, 7.37, 38.6], [-1.24, 7.37, 37.76], [-14.81, 1.19, 36.93], [-1.25, 7.37, 35.22], [-0.0, 1.19, 34.39], [-13.57, 7.37, 33.55], [-0.02, 1.19, 31.84], [-13.6, 7.4, 31.01], [-1.3, 7.3, 30.04], [-13.89, 7.83, 28.45], [-1.33, 7.26, 27.73], [-14.55, 1.5, 26.49], [-12.35, 5.31, 45.14], [-11.11, 7.37, 44.52], [-9.86, 5.31, 43.61], [-11.14, 7.37, 42.08], [-9.89, 5.31, 41.16], [-12.34, 5.31, 40.3], [-9.9, 5.31, 38.6], [-12.35, 5.31, 37.76], [-11.1, 7.37, 36.93], [-12.37, 5.31, 35.22], [-11.12, 7.37, 34.39], [-9.87, 5.31, 33.55], [-11.13, 7.37, 31.84], [-9.91, 5.33, 30.97], [-12.44, 5.39, 30.14], [-10.35, 4.62, 28.53], [-12.47, 5.43, 27.76], [-11.15, 7.35, 28.43], [-1.23, 3.25, 45.14], [-14.81, 5.31, 44.52], [-13.56, 3.25, 43.61], [-0.02, 5.31, 42.08], [-13.59, 3.25, 41.16], [-1.22, 3.25, 40.3], [-13.6, 3.25, 38.6], [-1.24, 3.25, 37.76], [-14.81, 5.31, 36.93], [-1.25, 3.25, 35.22], [-0.0, 5.31, 34.39], [-13.57, 3.25, 33.55], [-0.02, 5.31, 31.84], [-13.58, 3.28, 31.02], [-1.18, 3.23, 30.19], [-13.25, 3.24, 28.47], [-1.15, 3.22, 27.74], [-0.01, 5.37, 28.26], [-12.35, 1.19, 45.14], [-11.11, 3.25, 44.52], [-9.86, 1.19, 43.61], [-11.14, 3.25, 42.08], [-9.89, 1.19, 41.16], [-12.34, 1.19, 40.3], [-9.9, 1.19, 38.6], [-12.35, 1.19, 37.76], [-11.1, 3.25, 36.93], [-12.37, 1.19, 35.22], [-11.12, 3.25, 34.39], [-9.87, 1.19, 33.55], [-11.13, 3.25, 31.84], [-9.86, 1.17, 31.02], [-12.27, 1.2, 30.14], [-9.66, 1.44, 28.55], [-12.2, 1.14, 27.75], [-10.33, 0.77, 26.01], [-8.64, 7.37, 45.14], [-7.41, 1.19, 44.52], [-6.15, 7.37, 43.61], [-7.43, 1.19, 42.08], [-6.18, 7.37, 41.16], [-8.63, 7.37, 40.3], [-6.19, 7.37, 38.6], [-8.65, 7.37, 37.76], [-7.4, 1.19, 36.93], [-8.66, 7.37, 35.22], [-7.41, 1.19, 34.39], [-6.16, 7.37, 33.55], [-7.43, 1.19, 31.84], [-6.28, 7.34, 30.96], [-8.72, 7.34, 30.29], [-6.8, 0.07, 28.76], [-8.8, 7.7, 27.49], [-7.44, 1.17, 26.45], [-4.94, 5.31, 45.14], [-3.7, 7.37, 44.52], [-2.45, 5.31, 43.61], [-3.73, 7.37, 42.08], [-2.48, 5.31, 41.16], [-4.93, 5.31, 40.3], [-2.49, 5.31, 38.6], [-4.94, 5.31, 37.76], [-3.69, 7.37, 36.93], [-4.96, 5.31, 35.22], [-3.71, 7.37, 34.39], [-2.46, 5.31, 33.55], [-3.72, 7.37, 31.84], [-2.51, 5.3, 31.01], [-4.97, 5.23, 30.04], [-2.61, 5.09, 28.45], [-4.89, 5.19, 27.64], [-4.0, 7.3, 28.34], [-8.64, 3.25, 45.14], [-7.41, 5.31, 44.52], [-6.15, 3.25, 43.61], [-7.43, 5.31, 42.08], [-6.18, 3.25, 41.16], [-8.63, 3.25, 40.3], [-6.19, 3.25, 38.6], [-8.65, 3.25, 37.76], [-7.4, 5.31, 36.93], [-8.66, 3.25, 35.22], [-7.41, 5.31, 34.39], [-6.16, 3.25, 33.55], [-7.43, 5.31, 31.84], [-6.15, 3.25, 31.04], [-8.45, 3.36, 30.05], [-6.09, 3.11, 28.46], [-8.44, 3.51, 27.75], [-7.36, 5.53, 28.16], [-4.94, 1.19, 45.14], [-3.7, 3.25, 44.52], [-2.45, 1.19, 43.61], [-3.73, 3.25, 42.08], [-2.48, 1.19, 41.16], [-4.93, 1.19, 40.3], [-2.49, 1.19, 38.6], [-4.94, 1.19, 37.76], [-3.69, 3.25, 36.93], [-4.96, 1.19, 35.22], [-3.71, 3.25, 34.39], [-2.46, 1.19, 33.55], [-3.72, 3.25, 31.84], [-2.49, 1.16, 31.0], [-4.77, 1.28, 30.03], [-2.25, 1.17, 28.47], [-5.03, 1.06, 27.73], [-3.56, 3.08, 26.78]], "relaxed_positions_A": [[-6.18, 8.11, 6.7], [-8.65, 6.22, 7.45], [-8.65, 2.95, 7.47], [-6.18, 5.21, 9.16], [-6.19, 2.0, 9.43], [-8.65, 8.0, 10.13], [-8.64, 3.89, 11.68], [-6.17, 6.17, 12.19], [-6.17, 1.19, 12.68], [-8.64, 7.06, 14.06], [-8.64, 2.07, 14.55], [-6.17, 4.35, 15.06], [-6.17, 0.23, 16.64], [-8.64, 6.19, 17.16], [-8.64, 2.94, 17.64], [-6.17, 5.31, 19.02], [-6.17, 2.05, 19.51], [-8.64, 8.01, 20.03], [-8.66, 3.82, 21.53], [-6.18, 6.13, 22.21], [-6.09, 1.07, 22.58], [-8.63, 6.8, 24.18], [-8.73, 1.82, 24.29], [-6.32, 4.08, 24.85], [-1.24, 8.11, 6.7], [-3.71, 6.22, 7.45], [-3.71, 2.95, 7.47], [-1.24, 5.21, 9.16], [-1.25, 2.0, 9.43], [-3.71, 8.0, 10.13], [-3.7, 3.89, 11.68], [-1.23, 6.17, 12.19], [-1.23, 1.19, 12.68], [-3.7, 7.06, 14.06], [-3.7, 2.07, 14.55], [-1.23, 4.35, 15.06], [-1.23, 0.23, 16.64], [-3.7, 6.19, 17.16], [-3.7, 2.94, 17.64], [-1.23, 5.31, 19.02], [-1.23, 2.05, 19.51], [-3.7, 8.01, 20.03], [-3.67, 4.01, 21.59], [-1.18, 6.21, 22.16], [-1.32, 1.1, 22.58], [-3.73, 7.17, 24.7], [-3.7, 2.27, 24.35], [-1.13, 4.27, 24.77], [-11.12, 8.11, 6.7], [-13.59, 6.22, 7.45], [-13.59, 2.95, 7.47], [-11.12, 5.21, 9.16], [-11.13, 2.0, 9.43], [-13.59, 8.0, 10.13], [-13.58, 3.89, 11.68], [-11.11, 6.17, 12.19], [-11.11, 1.19, 12.68], [-13.58, 7.06, 14.06], [-13.58, 2.07, 14.55], [-11.11, 4.35, 15.06], [-11.11, 0.23, 16.64], [-13.58, 6.19, 17.16], [-13.58, 2.94, 17.64], [-11.11, 5.31, 19.02], [-11.11, 2.05, 19.51], [-13.58, 8.01, 20.03], [-13.6, 3.88, 21.54], [-11.12, 6.04, 22.25], [-11.19, 0.99, 22.49], [-13.54, 6.97, 24.37], [-13.62, 1.98, 24.28], [-11.14, 3.97, 25.07], [-1.22, 7.39, 45.06], [-14.8, 1.2, 44.44], [-13.55, 7.39, 43.52], [-0.01, 1.2, 42.0], [-13.58, 7.38, 41.08], [-1.21, 7.38, 40.22], [-13.59, 7.38, 38.52], [-1.23, 7.38, 37.68], [-14.8, 1.2, 36.84], [-1.24, 7.38, 35.14], [0.01, 1.2, 34.3], [-13.56, 7.38, 33.46], [-0.01, 1.2, 31.76], [-13.59, 7.42, 30.93], [-1.26, 7.34, 29.98], [-13.85, 7.86, 28.41], [-1.22, 7.33, 27.65], [-14.73, 1.41, 26.45], [-12.34, 5.33, 45.06], [-11.1, 7.38, 44.44], [-9.85, 5.33, 43.52], [-11.13, 7.38, 42.0], [-9.88, 5.32, 41.08], [-12.33, 5.32, 40.22], [-9.89, 5.32, 38.52], [-12.34, 5.32, 37.68], [-11.09, 7.38, 36.84], [-12.36, 5.32, 35.14], [-11.11, 7.38, 34.3], [-9.86, 5.32, 33.46], [-11.12, 7.38, 31.76], [-9.89, 5.35, 30.89], [-12.42, 5.39, 30.08], [-10.3, 4.71, 28.46], [-12.45, 5.46, 27.71], [-11.13, 7.39, 28.45], [-1.22, 3.27, 45.06], [-14.8, 5.32, 44.44], [-13.55, 3.26, 43.52], [-0.01, 5.32, 42.0], [-13.58, 3.26, 41.08], [-1.21, 3.26, 40.22], [-13.59, 3.26, 38.52], [-1.23, 3.26, 37.68], [-14.8, 5.32, 36.84], [-1.24, 3.26, 35.14], [0.01, 5.32, 34.3], [-13.56, 3.26, 33.46], [-0.01, 5.32, 31.76], [-13.58, 3.3, 30.94], [-1.21, 3.24, 30.14], [-13.2, 3.27, 28.4], [-1.16, 3.24, 27.71], [0.01, 5.41, 28.26], [-12.34, 1.21, 45.06], [-11.1, 3.26, 44.44], [-9.85, 1.2, 43.52], [-11.13, 3.26, 42.0], [-9.88, 1.2, 41.08], [-12.33, 1.2, 40.22], [-9.89, 1.2, 38.52], [-12.34, 1.2, 37.68], [-11.09, 3.26, 36.84], [-12.36, 1.2, 35.14], [-11.11, 3.26, 34.3], [-9.86, 1.2, 33.46], [-11.12, 3.26, 31.76], [-9.84, 1.18, 30.95], [-12.27, 1.23, 30.08], [-9.72, 1.49, 28.48], [-12.13, 1.14, 27.71], [-10.32, 0.71, 26.0], [-8.63, 7.39, 45.06], [-7.4, 1.2, 44.44], [-6.14, 7.39, 43.52], [-7.42, 1.2, 42.0], [-6.17, 7.38, 41.08], [-8.62, 7.38, 40.22], [-6.18, 7.38, 38.52], [-8.64, 7.38, 37.68], [-7.39, 1.2, 36.84], [-8.65, 7.38, 35.14], [-7.4, 1.2, 34.3], [-6.15, 7.38, 33.46], [-7.42, 1.2, 31.76], [-6.25, 7.35, 30.83], [-8.71, 7.36, 30.24], [-6.88, 0.26, 28.78], [-8.79, 7.72, 27.49], [-7.46, 1.17, 26.41], [-4.93, 5.33, 45.06], [-3.69, 7.38, 44.44], [-2.44, 5.33, 43.52], [-3.72, 7.38, 42.0], [-2.47, 5.32, 41.08], [-4.92, 5.32, 40.22], [-2.48, 5.32, 38.52], [-4.93, 5.32, 37.68], [-3.68, 7.38, 36.84], [-4.95, 5.32, 35.14], [-3.7, 7.38, 34.3], [-2.45, 5.32, 33.46], [-3.71, 7.38, 31.76], [-2.5, 5.32, 30.91], [-4.93, 5.18, 30.02], [-2.61, 5.15, 28.38], [-4.86, 5.22, 27.61], [-4.21, 7.32, 28.51], [-8.63, 3.27, 45.06], [-7.4, 5.32, 44.44], [-6.14, 3.26, 43.52], [-7.42, 5.32, 42.0], [-6.17, 3.26, 41.08], [-8.62, 3.26, 40.22], [-6.18, 3.26, 38.52], [-8.64, 3.26, 37.68], [-7.39, 5.32, 36.84], [-8.65, 3.26, 35.14], [-7.4, 5.32, 34.3], [-6.15, 3.26, 33.46], [-7.42, 5.32, 31.76], [-6.15, 3.26, 30.96], [-8.47, 3.35, 30.01], [-6.08, 3.13, 28.39], [-8.39, 3.55, 27.72], [-7.31, 5.56, 28.25], [-4.93, 1.21, 45.06], [-3.69, 3.26, 44.44], [-2.44, 1.2, 43.52], [-3.72, 3.26, 42.0], [-2.47, 1.2, 41.08], [-4.92, 1.2, 40.22], [-2.48, 1.2, 38.52], [-4.93, 1.2, 37.68], [-3.68, 3.26, 36.84], [-4.95, 1.2, 35.14], [-3.7, 3.26, 34.3], [-2.45, 1.2, 33.46], [-3.71, 3.26, 31.76], [-2.49, 1.16, 30.92], [-4.76, 1.35, 29.99], [-2.28, 1.17, 28.4], [-5.04, 1.07, 27.69], [-3.53, 3.1, 26.76]], "largest_force_eV_per_A": 0.063}, "notes_on_the_results": {"warnings": ["The joined cell has rearranged, moving an atom of F in PbF₂ by 2.8 Å, and another search could end elsewhere.", "The comparison with measurements had no search of the whole zone, and took every spin–orbit shift from r²SCAN, so it doesn't test how the edges of PbF₂ are found here."]}, "run_times": ["structure search with the learned potential PET-MAD and D3 (216 atoms): 850 s on 16 vCPUs (AMD EPYC).", "r²SCAN+rVV10 potentials and edges of a bulk crystal in our DFT code, 2 runs (3 to 12 atoms): 5 to 6 s each on 16 vCPUs (AMD EPYC).", "HSE06 band edges of a bulk crystal in our DFT code, 2 runs (3 to 12 atoms): 6 to 11 s each on 16 vCPUs (AMD EPYC, Intel Xeon).", "r²SCAN+rVV10 relaxation of a slab in our DFT code, 3 runs (72 to 216 atoms): 38 to 990 s each on 16 vCPUs (Intel Xeon).", "r²SCAN+rVV10 single point of a slab in our DFT code (216 atoms): 230 s on 60 vCPUs (Intel Xeon).", "r²SCAN+rVV10 single point of a slab in our DFT code, 2 runs (72 to 144 atoms): 57 to 165 s each on 16 vCPUs (Intel Xeon).", "HSE06 band edges of BaBr₂, at listed points and over the zone, in our DFT code (12 atoms): 16 s on 16 vCPUs (Intel Xeon).", "HSE06 band edges of PbF₂, at listed points and over the zone, in our DFT code (3 atoms): 8 s on 16 vCPUs (AMD EPYC).", "HSE06 band edges of PbF₂ over the zone, without and with spin–orbit coupling, each started from r²SCAN, in our DFT code (3 atoms): 28 s on 16 vCPUs (Intel Xeon)."]}